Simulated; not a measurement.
{"formula": "BaRh3Si6", "space_group": "Cmcm", "property": "Bader charges", "method": {"name": "r²SCAN, with Bader's analysis of the density", "program": "our DFT code", "known_error": "In our tests on over 100 crystals, our DFT code's and VASP's mean charges of an element differed by 0.01 e in the median, and by about 0.3 e at most, in perchlorates, where our DFT code's match a calculation with all the electrons."}, "notes": ["Sites are numbered by element in the order of the structure's list, and are given only where an element's atoms differ by 0.05 e or more.", "A Bader charge is not an oxidation state: in a salt it's usually smaller, and in an alloy it also counts how the atoms share the space.", "Our own script averages the atoms' charges, and gives any maximum of the density on a bond between two like atoms of a non-metal or metalloid to those atoms.", "Electrons between the atoms, as in an electride, count as an atom's unless the density has a maximum there."], "structure": {"cell": {"a": 7.207, "b": 23.38, "c": 4.155}, "sites": [["Ba", "4c", 0, 0.0817, 0.25], ["Rh", "4c", 0, 0.5386, 0.25], ["Rh", "8g", 0.2027, 0.711, 0.25], ["Si", "4c", 0, 0.2509, 0.25], ["Si", "4c", 0, 0.6345, 0.25], ["Si", "8g", 0.1678, 0.4359, 0.25], ["Si", "8g", 0.1916, 0.829, 0.25]], "relaxed_in": "r²SCAN", "starting_structure": "a guess, made by putting other elements into another crystal's structure, and relaxing or resizing it with learned potentials"}, "values": {"mean_charges_e": {"Ba": 1.21, "Rh": -1.17, "Si": 0.38}, "charges_of_unlike_sites_e": {"Si1": 0.71, "Si2": 1.12, "Si3": -0.09, "Si4": 0.32}, "mean_basin_volumes_Å3": {"Ba": 25.6, "Rh": 18.5, "Si": 15.7}}, "ground_state": {"method": "r²SCAN", "program": "our DFT code", "energy_above_hull_meV_per_atom": 144, "magnetic_order": "none"}, "run_times": {"this_property": ["Our DFT code, r²SCAN single point with Bader charges (20 atoms, 288 k-points): 26 s on 16 vCPUs (Intel Xeon)."]}}